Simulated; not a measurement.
{"material": "I4₁22 CdAs₂(110) on C2/c SrAl₄O₇(100)", "family": "junctions of semiconductors and insulators", "design": {"substrate": "SrAl4O7", "film": "CdAs2", "fit": 1}, "method": "One abrupt interface between two stoichiometric slabs in vacuum, at 0 K, with the film strained to the substrate. Indices are on the axes of each space group's standard setting. Each crystal was relaxed beforehand in r²SCAN+rVV10 in VASP. The learned potential PET-MAD ranked its faces and endings, and with D3 chose the arrangement, and but for magnetic metals and some other magnets set the film's thinning and inner displacements and each slab's far face, which DFT holds as they are. r²SCAN+rVV10 in our DFT code (PAW, 480 eV, dipole correction) relaxed up to 6 Å on each side of the interface, and the same atoms of each slab alone, for up to three pairs of endings. The values are those of the pair with the highest work of separation less the cost of its two cuts, which is the potential's less what the bare slabs gain in DFT. Band edges are those of the unstrained bulk crystals in HSE06, plus any spin–orbit shift from r²SCAN in VASP, lined up by the atoms' potentials in each slab's middle, and followed to the interface along any field there.", "check_against_measurements": {"summary": "The valence offsets were compared with published measurements on 103 pairs, whatever face was measured, and the conduction offsets on 40, many of them derived from measured gaps. They were 0.91 and 0.93 eV off (root mean square). Half of the valence offsets were within 0.38 eV, but 19 missed by over 1 eV, and the worst by 3.9 eV. Sorted afterwards, those with a face that is said to be made neutral by a partly filled plane, or with a warning of a field, did no better than predicting no change, and those with a gap of over 6 eV were about 1.2 eV off. The work and the dipole are unchecked. About a fifth of the library was added after this comparison: most of its magnets, ordered alloys and semimetals, every crystal of over 24 atoms, and those with Pr, Nd or a noble gas.", "properties": {"valence offset": {"bar": "missed, with a mean error in a change of 0.92 eV, against a bar of 0.35 and 1.76 for predicting no change", "least_change_taken_as_resolved": "0.95 eV"}, "conduction offset": {"bar": "missed, with a mean error in a change of 0.70 eV, against a bar of 0.35 and 1.42 for predicting no change", "least_change_taken_as_resolved": "0.95 eV"}}}, "known_limit": "Our DFT code often warns that a k-mesh, which is shifted off Γ, lacks the crystal's symmetry. For 107 bulk crystals with that warning, the HSE06 gaps were within 0.1 eV of VASP's. Its effect on the slabs is untested.", "warnings": ["Nothing tests how far the two crystals would react in time, or whether this interface could be grown. Other faces, endings or oxygen contents can give very different values."], "caution": "Some of these results are doubtful; see the notes after them.", "substrate": {"formula": "SrAl4O7", "space_group": "C2/c", "lattice_lengths_A": [13.008, 9.011, 5.534], "face": "(100)", "cells_in_the_ending": 1, "outer_planes_before_relaxing": "SrO, Al₂O₄ at 1.5 Å, Al₂O₂ at 2.2 Å (the cut goes through a plane of Sr₂O₂, and leaves it partly filled, with SrO)", "on_the_relaxed_bare_face": "each element's outermost atom lies at a depth of 0.0 Å for O, 0.3 Å for Sr and 1.1 Å for Al", "hse06_gap_eV": 5.59, "r2scan_rvv10_gap_without_spin_orbit_coupling_eV": 4.42, "spin_orbit_coupling_included": true, "bare_ionisation_energy_eV": 6.32, "bare_electron_affinity_eV": 0.73}, "film": {"formula": "CdAs2", "space_group": "I4_122", "lattice_lengths_A": [7.997, 7.997, 4.701], "face": "(110)", "cells_in_the_ending": 2, "outer_planes_before_relaxing": "Cd, As₄ at 1.8 Å, Cd₂ at 2.8 Å", "on_the_relaxed_bare_face": "each element's outermost atom lies at a depth of 0.0 Å for Cd and 0.9 Å for As", "note": "The lattice lengths are the unstrained crystal's, and the bare levels the strained film's.", "hse06_gap_eV": 0.91, "r2scan_rvv10_gap_without_spin_orbit_coupling_eV": 0.6, "spin_orbit_coupling_included": true, "bare_ionisation_energy_eV": 4.85, "bare_electron_affinity_eV": 3.94}, "fit": "4 cells of CdAs₂(110) on 2 of SrAl₄O₇(100), with [001] along [010], in 99.7 Å² and 240 atoms; the film is strained by −2.1% and −4.2% in the plane and +2.5% along its normal", "values": {"valence_offset_eV": 3.66, "conduction_offset_eV": -1.02, "work_of_separation_J_per_m2": 0.69, "shortest_distance_across_A": 2.23, "interface_dipole_eV": 2.19, "alignment": "straddling (type I), with the lower conduction edge in CdAs₂ and the higher valence edge in CdAs₂"}, "standard_errors": {}, "definitions": {"valence_offset_eV": "The film's valence edge less the substrate's.", "conduction_offset_eV": "The film's conduction edge less the substrate's.", "work_of_separation_J_per_m2": "The energy to part the interface into two relaxed slabs, with the film still strained.", "shortest_distance_across_A": "The shortest distance between an atom of the substrate and one of the film.", "interface_dipole_eV": "How far joining raises the film's levels against the substrate's, from where a common vacuum level puts them."}, "search": ["the learned potential PET-MAD, with D3's dispersion, relaxed 32 placings, and has a work of separation of 0.85 J/m² for this one", "SrAl₄O₇ ends, before relaxing and in one cell of its face, in SrO, Al₂O₄ at 1.5 Å, Al₂O₂ at 2.2 Å (the cut goes through a plane of Sr₂O₂, and leaves it partly filled, with SrO)", "CdAs₂(110) is made neutral by a partly filled outer plane, and ends, before relaxing and in 2 cells of its face, in Cd, As₄ at 1.8 Å, Cd₂ at 2.8 Å", "CdAs₂ is chiral, and the search may have laid it in either hand"], "other_endings": [], "bonding": "shortest distance across 2.23 Å (Cd–O, the film's atom first); contacts within 1.17 times their covalent radii and 0.7 Å of both atoms' shortest: Cd–O 2.0 per nm² at 2.23–2.24 Å, Cd–Al 2.0 per nm² at 2.92–3.07 Å, As–Sr 5.0 per nm² at 3.17–3.67 Å, Cd–Sr 1.0 per nm² at 3.65 Å", "structure": {"cell_A": [[0.0, 9.011, 0.0], [-11.068, 0.0, 0.0], [0.0, 0.0, 56.0]], "symbols": "Sr O O O Al Al O O Al Al O O O O Al Al O O Al Al O O Sr Sr O O O O Al Al O O Al Al O O O O Al Al O O Al Al O O Sr Sr O O O O Al Al O O Al Al O O O O Al Al O O Al Al O O Sr O Sr O O O Al Al O O Al Al O O O O Al Al O O Al Al O O Sr Sr O O O O Al Al O O Al Al O O O O Al Al O O Al Al O O Sr Sr O O O O Al Al O O Al Al O O O O Al Al O O Al Al O O Sr O Cd As As As As Cd Cd As As As As Cd Cd As As As As Cd Cd As As As As Cd Cd As As As As Cd Cd As As As As Cd Cd As As As As Cd Cd As As As As Cd Cd As As As As Cd Cd As As As As Cd Cd As As As As Cd Cd As As As As Cd Cd As As As As Cd Cd As As As As Cd Cd As As As As Cd Cd As As As As Cd", "substrate_atoms": 144, "positions_from_the_learned_potential_A": [[-1.15, 6.59, 7.39], [-2.18, 8.81, 7.1], [-5.17, 4.99, 8.22], [-2.26, 4.5, 8.06], [-3.49, 8.6, 8.35], [-1.14, 0.75, 8.2], [-3.18, 6.95, 8.7], [-0.38, 2.24, 8.07], [-3.59, 5.26, 8.84], [-0.8, 3.77, 8.68], [-5.31, 8.62, 8.81], [-2.58, 0.81, 9.27], [-3.72, 4.8, 10.55], [-0.95, 3.91, 10.51], [-5.32, 8.2, 10.7], [-2.55, 0.79, 11.0], [-0.32, 6.61, 11.17], [-2.99, 2.28, 11.72], [-5.31, 4.98, 11.36], [-2.49, 3.9, 11.45], [-3.79, 8.63, 11.42], [-0.96, 0.25, 11.45], [-4.99, 1.71, 12.94], [-2.22, 7.3, 12.94], [-4.99, 4.28, 12.94], [-2.22, 4.73, 12.94], [-3.43, 0.35, 14.42], [-0.67, 8.66, 14.42], [-1.86, 3.97, 14.46], [-4.63, 5.04, 14.46], [-1.32, 2.34, 14.5], [-4.09, 6.68, 14.5], [-1.86, 0.78, 15.04], [-4.63, 8.23, 15.04], [-3.45, 4.0, 15.32], [-0.68, 5.01, 15.32], [-1.95, 0.5, 16.81], [-4.72, 8.51, 16.81], [-3.54, 3.72, 17.08], [-0.78, 5.29, 17.08], [-4.08, 2.17, 17.62], [-1.32, 6.84, 17.62], [-3.54, 0.54, 17.67], [-0.78, 8.47, 17.67], [-1.97, 4.16, 17.7], [-4.74, 4.86, 17.7], [-3.18, 6.22, 19.19], [-0.42, 2.79, 19.19], [-3.18, 8.78, 19.19], [-0.42, 0.23, 19.19], [-1.64, 4.94, 21.39], [-4.36, 4.22, 20.64], [-0.05, 8.53, 20.76], [-2.85, 0.56, 20.72], [-5.08, 6.87, 20.82], [-2.3, 2.21, 20.76], [-10.95, 5.33, 21.46], [-2.94, 3.65, 21.43], [-1.64, 8.59, 21.61], [-4.42, 0.56, 21.64], [-11.0, 5.01, 23.3], [-3.08, 3.95, 23.23], [-1.72, 8.31, 23.4], [-4.55, 0.76, 23.47], [-2.18, 6.66, 23.84], [-5.17, 2.25, 24.13], [-1.75, 5.13, 23.25], [-4.72, 3.93, 24.04], [-0.09, 8.51, 23.94], [-3.03, 0.2, 24.06], [-3.94, 7.25, 25.44], [-4.93, 5.1, 25.28], [-6.69, 6.59, 7.39], [-7.71, 8.81, 7.1], [-10.7, 4.99, 8.22], [-7.79, 4.5, 8.06], [-9.02, 8.6, 8.35], [-6.67, 0.75, 8.2], [-8.72, 6.95, 8.7], [-5.91, 2.24, 8.07], [-9.13, 5.26, 8.84], [-6.34, 3.77, 8.68], [-10.84, 8.62, 8.81], [-8.12, 0.81, 9.27], [-9.25, 4.8, 10.55], [-6.48, 3.91, 10.51], [-10.86, 8.2, 10.7], [-8.09, 0.79, 11.0], [-5.85, 6.61, 11.17], [-8.52, 2.28, 11.72], [-10.84, 4.98, 11.36], [-8.02, 3.9, 11.45], [-9.32, 8.63, 11.42], [-6.5, 0.25, 11.45], [-10.52, 1.71, 12.94], [-7.75, 7.3, 12.94], [-10.52, 4.28, 12.94], [-7.75, 4.73, 12.94], [-8.97, 0.35, 14.42], [-6.2, 8.66, 14.42], [-7.4, 3.97, 14.46], [-10.16, 5.04, 14.46], [-6.85, 2.34, 14.5], [-9.62, 6.68, 14.5], [-7.39, 0.78, 15.04], [-10.16, 8.23, 15.04], [-8.98, 4.0, 15.32], [-6.22, 5.01, 15.32], [-7.49, 0.5, 16.81], [-10.25, 8.51, 16.81], [-9.08, 3.72, 17.08], [-6.31, 5.29, 17.08], [-9.62, 2.17, 17.62], [-6.85, 6.84, 17.62], [-9.08, 0.54, 17.67], [-6.31, 8.47, 17.67], [-7.5, 4.16, 17.7], [-10.27, 4.86, 17.7], [-8.72, 6.22, 19.19], [-5.95, 2.79, 19.19], [-8.72, 8.78, 19.19], [-5.95, 0.23, 19.19], [-7.17, 4.85, 20.51], [-10.0, 4.21, 20.56], [-5.58, 8.52, 20.73], [-8.38, 0.55, 20.69], [-10.59, 6.88, 20.85], [-7.9, 2.17, 20.46], [-5.64, 5.28, 21.23], [-8.39, 3.69, 21.01], [-7.14, 8.7, 21.62], [-9.9, 0.51, 21.66], [-5.89, 4.75, 22.91], [-8.49, 3.83, 22.72], [-7.29, 8.27, 23.33], [-10.02, 0.74, 23.49], [-7.92, 6.67, 23.46], [-10.53, 2.29, 23.99], [-7.51, 5.02, 23.58], [-9.77, 3.78, 23.94], [-5.74, 8.59, 24.09], [-8.47, 0.23, 24.19], [-9.81, 6.93, 25.13], [-8.59, 4.63, 25.01], [-1.4, 2.84, 48.9], [-0.34, 0.1, 47.2], [-7.97, 8.02, 47.33], [-5.98, 2.19, 47.32], [-2.54, 1.11, 47.21], [-9.6, 1.82, 46.19], [-4.35, 8.4, 46.21], [-8.03, 0.0, 45.11], [-0.37, 7.92, 45.07], [-2.51, 2.29, 45.08], [-5.92, 1.2, 45.1], [-1.44, 0.6, 43.3], [-6.98, 2.86, 43.3], [-0.37, 2.29, 41.52], [-8.04, 1.16, 41.52], [-5.91, 0.04, 41.52], [-2.51, 7.92, 41.52], [-9.75, 8.49, 40.37], [-4.21, 1.73, 40.37], [-8.03, 2.26, 39.34], [-0.39, 1.2, 39.33], [-2.5, 0.0, 39.34], [-5.92, 7.96, 39.33], [-1.44, 2.86, 37.51], [-6.98, 0.6, 37.51], [-0.37, 0.04, 35.72], [-8.04, 7.92, 35.73], [-5.91, 2.29, 35.72], [-2.51, 1.16, 35.73], [-9.75, 1.73, 34.57], [-4.21, 8.49, 34.57], [-8.03, 0.0, 33.54], [-0.39, 7.96, 33.54], [-2.5, 2.26, 33.54], [-5.92, 1.2, 33.54], [-1.39, 0.64, 31.68], [-7.06, 2.82, 31.75], [-0.34, 2.27, 29.82], [-8.03, 1.1, 29.96], [-5.86, 0.03, 30.02], [-2.44, 7.94, 29.91], [-9.88, 8.61, 28.79], [-4.02, 1.63, 28.89], [-7.98, 2.28, 27.83], [-0.42, 1.28, 27.58], [-2.42, 8.98, 27.71], [-5.89, 8.02, 27.83], [-6.79, 0.93, 25.81], [-1.4, 7.34, 48.9], [-0.34, 4.6, 47.2], [-7.97, 3.51, 47.33], [-5.98, 6.69, 47.32], [-2.54, 5.62, 47.21], [-9.6, 6.33, 46.19], [-4.35, 3.89, 46.21], [-8.03, 4.51, 45.11], [-0.37, 3.41, 45.07], [-2.51, 6.8, 45.08], [-5.92, 5.7, 45.1], [-1.44, 5.11, 43.3], [-6.98, 7.36, 43.3], [-0.37, 6.8, 41.52], [-8.04, 5.66, 41.52], [-5.91, 4.55, 41.52], [-2.51, 3.41, 41.52], [-9.75, 3.98, 40.37], [-4.21, 6.24, 40.37], [-8.03, 6.76, 39.34], [-0.39, 5.7, 39.33], [-2.5, 4.51, 39.34], [-5.92, 3.45, 39.33], [-1.44, 7.36, 37.51], [-6.98, 5.11, 37.51], [-0.37, 4.55, 35.72], [-8.04, 3.41, 35.73], [-5.91, 6.8, 35.72], [-2.51, 5.66, 35.73], [-9.75, 6.24, 34.57], [-4.21, 3.98, 34.57], [-8.03, 4.51, 33.54], [-0.39, 3.45, 33.54], [-2.5, 6.76, 33.54], [-5.92, 5.7, 33.54], [-1.42, 5.12, 31.69], [-7.02, 7.35, 31.73], [-0.34, 6.76, 29.87], [-8.09, 5.67, 29.96], [-5.94, 4.57, 30.1], [-2.44, 3.48, 29.85], [-9.82, 4.04, 28.66], [-4.13, 6.16, 28.93], [-7.99, 6.89, 27.84], [-0.46, 5.75, 27.65], [-2.5, 4.49, 27.63], [-5.84, 3.31, 28.04], [-6.75, 5.08, 26.45]], "relaxed_positions_A": [[-1.15, 6.59, 7.39], [-2.18, 8.81, 7.1], [-5.17, 4.99, 8.22], [-2.26, 4.5, 8.06], [-3.49, 8.6, 8.35], [-1.14, 0.75, 8.2], [-3.18, 6.95, 8.7], [-0.38, 2.24, 8.07], [-3.59, 5.26, 8.84], [-0.8, 3.77, 8.68], [-5.31, 8.62, 8.81], [-2.58, 0.81, 9.27], [-3.72, 4.8, 10.55], [-0.95, 3.91, 10.51], [-5.32, 8.2, 10.7], [-2.55, 0.79, 11.0], [-0.32, 6.61, 11.17], [-2.99, 2.28, 11.72], [-5.31, 4.98, 11.36], [-2.49, 3.9, 11.45], [-3.79, 8.63, 11.42], [-0.96, 0.25, 11.45], [-4.99, 1.71, 12.94], [-2.22, 7.3, 12.94], [-4.99, 4.28, 12.94], [-2.22, 4.73, 12.94], [-3.43, 0.35, 14.42], [-0.67, 8.66, 14.42], [-1.86, 3.97, 14.46], [-4.63, 5.04, 14.46], [-1.32, 2.34, 14.5], [-4.09, 6.68, 14.5], [-1.86, 0.78, 15.04], [-4.63, 8.23, 15.04], [-3.45, 4.0, 15.32], [-0.68, 5.01, 15.32], [-1.95, 0.5, 16.81], [-4.72, 8.51, 16.81], [-3.54, 3.72, 17.08], [-0.78, 5.29, 17.08], [-4.08, 2.17, 17.62], [-1.32, 6.84, 17.62], [-3.54, 0.54, 17.67], [-0.78, 8.47, 17.67], [-1.97, 4.16, 17.7], [-4.74, 4.86, 17.7], [-3.18, 6.22, 19.19], [-0.42, 2.79, 19.19], [-3.18, 8.78, 19.19], [-0.42, 0.23, 19.19], [-1.62, 4.9, 21.39], [-4.28, 4.26, 20.5], [-0.07, 8.51, 20.77], [-2.86, 0.54, 20.74], [-5.08, 6.88, 20.73], [-2.32, 2.2, 20.75], [-10.92, 5.31, 21.48], [-2.95, 3.65, 21.41], [-1.66, 8.56, 21.62], [-4.43, 0.54, 21.65], [-10.98, 5.0, 23.3], [-3.13, 3.95, 23.22], [-1.74, 8.25, 23.42], [-4.57, 0.7, 23.49], [-2.22, 6.59, 23.84], [-5.18, 2.19, 24.13], [-1.74, 5.08, 23.26], [-4.84, 3.85, 23.93], [-0.11, 8.49, 23.91], [-3.07, 0.11, 24.08], [-4.1, 7.1, 25.4], [-5.72, 5.02, 24.97], [-6.69, 6.59, 7.39], [-7.71, 8.81, 7.1], [-10.7, 4.99, 8.22], [-7.79, 4.5, 8.06], [-9.02, 8.6, 8.35], [-6.67, 0.75, 8.2], [-8.72, 6.95, 8.7], [-5.91, 2.24, 8.07], [-9.13, 5.26, 8.84], [-6.34, 3.77, 8.68], [-10.84, 8.62, 8.81], [-8.12, 0.81, 9.27], [-9.25, 4.8, 10.55], [-6.48, 3.91, 10.51], [-10.86, 8.2, 10.7], [-8.09, 0.79, 11.0], [-5.85, 6.61, 11.17], [-8.52, 2.28, 11.72], [-10.84, 4.98, 11.36], [-8.02, 3.9, 11.45], [-9.32, 8.63, 11.42], [-6.5, 0.25, 11.45], [-10.52, 1.71, 12.94], [-7.75, 7.3, 12.94], [-10.52, 4.28, 12.94], [-7.75, 4.73, 12.94], [-8.97, 0.35, 14.42], [-6.2, 8.66, 14.42], [-7.4, 3.97, 14.46], [-10.16, 5.04, 14.46], [-6.85, 2.34, 14.5], [-9.62, 6.68, 14.5], [-7.39, 0.78, 15.04], [-10.16, 8.23, 15.04], [-8.98, 4.0, 15.32], [-6.22, 5.01, 15.32], [-7.49, 0.5, 16.81], [-10.25, 8.51, 16.81], [-9.08, 3.72, 17.08], [-6.31, 5.29, 17.08], [-9.62, 2.17, 17.62], [-6.85, 6.84, 17.62], [-9.08, 0.54, 17.67], [-6.31, 8.47, 17.67], [-7.5, 4.16, 17.7], [-10.27, 4.86, 17.7], [-8.72, 6.22, 19.19], [-5.95, 2.79, 19.19], [-8.72, 8.78, 19.19], [-5.95, 0.23, 19.19], [-7.15, 4.83, 20.38], [-9.94, 4.2, 20.6], [-5.6, 8.53, 20.73], [-8.39, 0.56, 20.7], [-10.62, 6.86, 20.8], [-7.89, 2.18, 20.49], [-5.62, 5.28, 21.1], [-8.32, 3.71, 21.09], [-7.15, 8.67, 21.6], [-9.92, 0.5, 21.64], [-5.82, 4.59, 22.66], [-8.33, 3.88, 22.8], [-7.3, 8.22, 23.32], [-10.03, 0.73, 23.48], [-7.83, 6.61, 23.46], [-10.47, 2.31, 23.92], [-7.25, 5.01, 23.78], [-9.69, 3.8, 23.94], [-5.75, 8.53, 24.08], [-8.49, 0.17, 24.17], [-9.77, 6.94, 25.13], [-8.64, 4.66, 25.07], [-1.45, 2.86, 48.87], [-0.39, 0.11, 47.17], [-8.02, 8.04, 47.3], [-6.03, 2.21, 47.3], [-2.59, 1.13, 47.18], [-9.65, 1.84, 46.17], [-4.4, 8.42, 46.18], [-8.08, 0.02, 45.08], [-0.42, 7.94, 45.04], [-2.57, 2.31, 45.05], [-5.97, 1.22, 45.07], [-1.49, 0.62, 43.27], [-7.03, 2.87, 43.27], [-0.43, 2.31, 41.49], [-8.09, 1.18, 41.49], [-5.96, 0.06, 41.49], [-2.56, 7.94, 41.49], [-9.8, 8.51, 40.34], [-4.26, 1.75, 40.34], [-8.08, 2.28, 39.31], [-0.44, 1.22, 39.3], [-2.55, 0.02, 39.31], [-5.98, 7.98, 39.3], [-1.49, 2.87, 37.48], [-7.03, 0.62, 37.48], [-0.43, 0.06, 35.69], [-8.09, 7.94, 35.7], [-5.96, 2.31, 35.69], [-2.56, 1.18, 35.7], [-9.8, 1.75, 34.54], [-4.26, 8.51, 34.54], [-8.08, 0.02, 33.51], [-0.44, 7.98, 33.51], [-2.55, 2.28, 33.51], [-5.98, 1.22, 33.51], [-1.44, 0.66, 31.67], [-7.09, 2.85, 31.73], [-0.43, 2.27, 29.76], [-8.08, 1.11, 29.97], [-5.88, 0.08, 30.02], [-2.47, 7.97, 29.87], [-9.99, 8.67, 28.78], [-4.0, 1.58, 28.83], [-8.01, 2.28, 27.82], [-0.49, 1.3, 27.5], [-2.45, 8.9, 27.61], [-5.91, 8.02, 27.84], [-6.85, 0.85, 25.88], [-1.45, 7.36, 48.87], [-0.39, 4.62, 47.17], [-8.02, 3.53, 47.3], [-6.03, 6.71, 47.3], [-2.59, 5.64, 47.18], [-9.65, 6.34, 46.17], [-4.4, 3.91, 46.18], [-8.08, 4.53, 45.08], [-0.42, 3.43, 45.04], [-2.57, 6.82, 45.05], [-5.97, 5.72, 45.07], [-1.49, 5.13, 43.27], [-7.03, 7.38, 43.27], [-0.43, 6.82, 41.49], [-8.09, 5.68, 41.49], [-5.96, 4.57, 41.49], [-2.56, 3.43, 41.49], [-9.8, 4.0, 40.34], [-4.26, 6.26, 40.34], [-8.08, 6.78, 39.31], [-0.44, 5.72, 39.3], [-2.55, 4.53, 39.31], [-5.98, 3.47, 39.3], [-1.49, 7.38, 37.48], [-7.03, 5.13, 37.48], [-0.43, 4.57, 35.69], [-8.09, 3.43, 35.7], [-5.96, 6.82, 35.69], [-2.56, 5.68, 35.7], [-9.8, 6.26, 34.54], [-4.26, 4.0, 34.54], [-8.08, 4.53, 33.51], [-0.44, 3.47, 33.51], [-2.55, 6.78, 33.51], [-5.98, 5.72, 33.51], [-1.48, 5.12, 31.67], [-7.05, 7.38, 31.72], [-0.37, 6.75, 29.86], [-8.11, 5.66, 29.98], [-5.93, 4.58, 30.07], [-2.51, 3.52, 29.77], [-9.88, 4.05, 28.67], [-4.13, 6.17, 28.92], [-8.07, 7.01, 27.91], [-0.46, 5.79, 27.6], [-2.51, 4.55, 27.51], [-5.81, 3.29, 28.01], [-7.15, 4.98, 26.7]], "largest_force_eV_per_A": 0.05}, "notes_on_the_results": {"warnings": ["SrAl₄O₇'s bare levels, and so the dipole, are those of its partly filled plane, and may be far from a real surface's. So may the line-up, where the crystals hardly bond.", "Alone, the slab of CdAs₂ carries a field, by which its bare levels were moved 0.14 eV.", "Alone, the slab of CdAs₂ has states deep in its gap, as a face that isn't fully reconstructed does. Its bare levels, the dipole and the work may therefore be far from a real surface's, and so may the line-up where the crystals hardly bond.", "The joined cell has next to no gap in r²SCAN, so the offsets depend on how the states there are filled.", "The joined cell has rearranged, moving an atom of O in SrAl₄O₇ by 1.7 Å, and another search could end elsewhere.", "Alone, the slab of CdAs₂ has rearranged, moving an atom of Cd by 4.0 Å. Its bare levels are that slab's, and the work is measured against it."]}, "run_times": ["structure search with the learned potential PET-MAD and D3 (240 atoms): 563 s on 16 vCPUs (Intel Xeon).", "r²SCAN+rVV10 potentials and edges of a bulk crystal in our DFT code, 2 runs (6 to 24 atoms): 6 to 7 s each on 16 vCPUs (AMD EPYC).", "HSE06 band edges of a bulk crystal in our DFT code, 2 runs (6 to 24 atoms): 15 to 24 s each on 16 vCPUs (AMD EPYC).", "r²SCAN+rVV10 relaxation of a slab in our DFT code, 3 runs (96 to 240 atoms): 114 to 1,508 s each on 16 vCPUs (AMD EPYC).", "r²SCAN+rVV10 single point of a slab in our DFT code, 3 runs (96 to 240 atoms): 90 to 701 s each on 16 vCPUs (AMD EPYC)."]}